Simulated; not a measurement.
{"interface": "coincidence interface of Ru(0001) with Ti(0001)", "series": ["Clean interfaces of Ru(0001) with liners and caps", "Clean interfaces of conductors with Ti(0001)"], "method": "Plane-wave PAW r²SCAN in our DFT code, at 0 K, with a smooth cutoff centred on 450 eV. The cell is a superlattice of 148 atoms and 101 Å², with no vacuum. The wire, Ru, has its own lattice, and its partner is strained to fit. The atoms and the period were relaxed with 3×3 k-points in the plane and 0.25 eV of Gaussian smearing. The works are from single points with 4×4 k-points and 0.2 eV, extrapolated to no smearing, each with a search for lower electronic states, magnetic ones included. The superlattice's k-points are staggered along z on purpose, for which our DFT code can warn of an asymmetric mesh. A parted cell has 13 Å of vacuum and a dipole correction, and was shaken and relaxed, with the atoms at the superlattice's second interface held. No reconstruction of a bare face was searched for. r²SCAN+rVV10, PBEsol and RPBE are single points on those structures, scaled to their own volumes of Ru.", "search": "The learned potentials PET-MAD-XS and PET-MAD proposed forms of a slab, in two independent searches. They made 54 relaxations and 96 short anneals, over translations of one crystal and over the number of Ru atoms at the interface. DFT's low forms then had 4 anneals of 20 ps on another learned potential. The orientation and the partner's termination were chosen, and not searched. The interface was kept sharp, so mixing and reaction weren't tried. r²SCAN relaxed 6 of the forms. The lowest (on the finer mesh, where several were close), or a more symmetric one within 0.03 eV of it, was closed into the superlattice, whose second interface is as cut. That was relaxed again when shaken, and with the potential's likeliest vacancies and extra Ru atoms. Nothing there was over 0.05 eV lower.", "known_errors": "On the same structures of nine interfaces with small repeats and no magnetic metal, two of them with compound wires, VASP's r²SCAN (with rVV10 for one), on other k-points, gave works of separation within 0.05 J/m², and within 1.4%, of our DFT code's. In 12 interfaces with elemental wires that were drawn at random, and in five on SiO2, further anneals of twice the length, from another seed, found no form over 0.05 eV lower. No conductor's thickness was tested. A real liner is often amorphous, off its formula, oxidised or mixed with the wire, and a small cell has no widely spaced misfit dislocations.", "lab_check": "This sort missed its lab check, of works of adhesion. Differences between pairs were off by 1.35 J/m², or 143% of their measured size. Ours was the weakest of the one to three interfaces that we calculated for a pair. Those are at 0 K, and their bare faces can be far more reactive than real ones, while most measurements were made hot.", "doubts": ["Some of these results are doubtful; see the notes after them."], "works": {"about": "The work of adhesion parts the two materials, and leaves a perfect face of Ru. It's also the work of separation. The last work parts the wire itself, and leaves its 16 nearest atoms in the cell on the partner, in the nearest minimum.", "work_of_adhesion_J_m2": {"r²SCAN": 5.01, "r²SCAN+rVV10": 5.59, "PBEsol": 5.3, "RPBE": 4.34}, "work_of_parting_within_the_wire_J_m2": {"r²SCAN": 4.37, "r²SCAN+rVV10": 5.15, "PBEsol": 4.83, "RPBE": 3.63}, "weaker_cut_by_the_works_of_separation_and_of_parting": {"within the wire": ["r²SCAN", "r²SCAN+rVV10", "PBEsol", "RPBE"]}}, "r²SCAN": {"surface_cells_of_wire_and_partner": [16, 13], "angle_between_their_shortest_lattice_vectors_deg": 13.9, "wire_strain_percent": 0, "partner_principal_strains_percent": [2.2, 2.2], "wire_thickness_A": 12.8, "partner_thickness_A": 9.0, "wire_atoms_in_a_full_layer": 16, "wire_atoms_added_at_the_interface": 0, "wires_outer_layers": [{"atoms": 16, "spacing_from_the_partners_first_layer_A": 2.14}], "pairs_across_the_interface": {"Ru-Ti": {"shortest_A": 2.32, "within_3.67_A": {"pairs_per_nm2": 53.3, "mean_A": 2.91}}}, "layers": {"the wire's first layer": {"Ru": {"atoms": 16, "range_of_heights_A": 0.09}}, "the partner's first layer": {"Ti": {"atoms": 13, "range_of_heights_A": 0.08}}, "the wire's middle": {"Ru": {"atoms": 32}}, "the partner's middle": {"Ti": {"atoms": 26}}}, "work_functions_of_the_bare_faces_eV": {"wire": 5.01, "partner, as strained": 3.97}, "sum_of_the_sizes_of_the_atoms_moments_muB": {"joined": 0.0, "parted between the materials": 22.7, "parted within the wire": 0.0}, "with_more_or_fewer_of_the_wires_atoms": {"about": "These are on the relaxations' mesh, with atoms taken from or given to bulk Ru. The search's slabs have only about 8 Å of the wire, with a free face, and could slide and rebuild. The defects began in the wire's first two layers, and were relaxed with the period and the second interface held, so the two can differ.", "lowest_formation_energy_found_in_the_superlattice_eV": {"vacancy": 2.05}, "lowest_slab_found_by_atoms_added_eV": {"-2": 2.07, "-1": 2.32, "0": 0.0}}}, "structure": {"about": "The superlattice's repeat, relaxed in r²SCAN, in Å. The interface is at z = 10.93, with the wire below it, and x is the wire's [2-1-10].", "cell": [[10.817, 0.0, 0.0], [-5.408, 9.368, 0.0], [-5.408, 3.123, 21.861]], "atoms": ["Ru 6.254 4.455 1.309", "Ru 4.873 6.783 1.309", "Ru -3.237 6.815 1.309", "Ru -4.604 9.137 1.312", "Ru -1.868 4.478 1.312", "Ru 3.546 4.438 1.312", "Ru -0.526 2.113 1.321", "Ru 2.182 2.115 1.321", "Ru 0.826 4.459 1.321", "Ru 3.523 9.121 1.343", "Ru -0.537 6.816 1.343", "Ru 4.905 2.117 1.343", "Ru 7.611 2.124 1.350", "Ru -1.897 9.156 1.350", "Ru 2.176 6.774 1.350", "Ru 0.827 9.140 1.365", "Ru 4.885 8.355 3.430", "Ru -1.882 6.019 3.430", "Ru 4.887 3.680 3.430", "Ru 0.827 1.335 3.435", "Ru -0.524 3.676 3.435", "Ru 2.179 3.675 3.435", "Ru 7.597 3.684 3.436", "Ru -3.241 8.364 3.436", "Ru 3.534 6.006 3.436", "Ru 6.236 6.018 3.438", "Ru 8.950 1.334 3.440", "Ru 3.527 1.343 3.440", "Ru 0.822 6.010 3.440", "Ru -0.535 8.361 3.457", "Ru 2.183 8.350 3.457", "Ru 6.242 1.342 3.457", "Ru 6.229 4.449 5.573", "Ru 4.880 6.808 5.573", "Ru -3.219 6.797 5.573", "Ru -4.576 9.148 5.591", "Ru -1.872 4.448 5.591", "Ru 3.522 4.457 5.591", "Ru 0.827 9.140 5.592", "Ru 3.529 9.153 5.594", "Ru -0.513 6.794 5.594", "Ru 4.874 2.107 5.594", "Ru -0.524 2.116 5.595", "Ru 2.178 2.114 5.595", "Ru 0.828 4.456 5.595", "Ru 7.584 2.111 5.600", "Ru -1.871 9.139 5.600", "Ru 2.178 6.804 5.600", "Ru -4.581 6.018 7.665", "Ru -5.930 8.384 7.681", "Ru -1.857 6.003 7.681", "Ru 4.861 3.666 7.681", "Ru -3.250 3.674 7.688", "Ru -3.217 8.342 7.688", "Ru 3.540 6.037 7.688", "Ru 0.829 1.332 7.710", "Ru -0.527 3.676 7.710", "Ru 2.181 3.678 7.710", "Ru -1.891 1.352 7.718", "Ru 3.523 1.313 7.718", "Ru 0.850 6.021 7.718", "Ru -0.517 8.343 7.721", "Ru 2.190 8.375 7.721", "Ru 6.218 1.335 7.721", "Ru 6.133 4.483 9.796", "Ru 4.957 6.874 9.796", "Ru -3.200 6.697 9.796", "Ru 0.827 9.140 9.845", "Ru -4.509 9.148 9.857", "Ru -1.906 4.390 9.857", "Ru 3.489 4.515 9.857", "Ru -0.497 2.123 9.873", "Ru 2.159 2.134 9.873", "Ru 0.821 4.429 9.873", "Ru 3.568 9.196 9.879", "Ru -0.495 6.739 9.879", "Ru 4.818 2.119 9.879", "Ru 7.518 2.138 9.889", "Ru -1.862 9.068 9.889", "Ru 2.235 6.847 9.889", "Ti 1.573 5.739 11.983", "Ti -2.491 10.195 11.983", "Ti -2.008 2.119 11.983", "Ti -0.431 8.012 11.995", "Ti 2.434 8.615 11.995", "Ti 0.479 10.794 11.995", "Ti -3.374 7.393 12.005", "Ti 4.441 6.375 12.005", "Ti -3.993 4.285 12.005", "Ti -1.250 5.169 12.008", "Ti 3.835 3.558 12.008", "Ti -5.511 9.327 12.008", "Ti 0.827 2.895 12.064", "Ti -4.581 6.018 14.262", "Ti -0.841 9.632 14.283", "Ti 1.236 7.450 14.283", "Ti 2.087 10.339 14.283", "Ti -1.684 6.743 14.287", "Ti -6.658 8.164 14.287", "Ti 5.415 3.146 14.287", "Ti -3.738 8.949 14.307", "Ti 3.275 5.282 14.307", "Ti -2.464 3.822 14.307", "Ti 0.384 4.583 14.330", "Ti 2.510 2.435 14.330", "Ti -5.821 11.035 14.330", "Ti -3.341 7.245 16.561", "Ti -6.264 6.478 16.561", "Ti -4.138 4.330 16.561", "Ti -1.290 5.092 16.584", "Ti 3.788 3.630 16.584", "Ti -5.425 9.331 16.584", "Ti 1.648 5.767 16.605", "Ti -2.504 10.117 16.605", "Ti -7.478 11.538 16.605", "Ti -0.432 7.942 16.608", "Ti 2.495 8.649 16.608", "Ti 0.419 10.831 16.608", "Ti 0.827 2.895 16.629", "Ti -4.581 6.018 18.827", "Ti -3.651 8.953 18.884", "Ti 3.228 5.356 18.884", "Ti -2.504 3.744 18.884", "Ti 0.239 4.628 18.886", "Ti -2.787 11.906 18.886", "Ti -5.787 10.888 18.886", "Ti -0.779 9.666 18.897", "Ti 1.175 7.486 18.897", "Ti -8.731 10.269 18.897", "Ti -1.746 6.794 18.908", "Ti -6.671 8.085 18.908", "Ti 5.490 3.174 18.908", "Ru -0.580 11.433 21.002", "Ru -7.300 9.213 21.002", "Ru -0.455 6.775 21.002", "Ru 2.245 6.794 21.012", "Ru -8.667 11.541 21.012", "Ru -1.913 9.085 21.012", "Ru -4.574 4.484 21.018", "Ru -5.912 6.779 21.018", "Ru -3.257 6.791 21.018", "Ru 3.575 4.398 21.034", "Ru -1.848 4.523 21.034", "Ru -4.653 9.132 21.034", "Ru 0.827 9.140 21.046", "Ru -5.962 11.584 21.095", "Ru -3.303 11.407 21.095", "Ru 0.930 4.431 21.095"]}, "notes_on_the_results": {"doubts": ["For the parted cell our DFT code warned of lost_moment (in PBEsol) and unconfirmed_state (in PBEsol and RPBE)."]}, "run_times": ["search for the interface's forms with the learned potentials PET-MAD-XS and PET-MAD, 2 runs (116 atoms): 483 to 493 s each on 16 vCPUs (Intel Xeon).", "r²SCAN relaxation of a bulk crystal, in our DFT code, 2 runs (2 atoms): 9 to 10 s each on 8 vCPUs (AMD EPYC).", "r²SCAN relaxation, in our DFT code, 4 runs (114 to 116 atoms): 101 to 680 s each on 16 vCPUs (AMD EPYC).", "anneals by molecular dynamics, and relaxations with a learned potential, and not DFT (116 atoms): 382 s on one shared H100.", "r²SCAN relaxation, in our DFT code, 11 runs (116 to 148 atoms): 12 to 31 s each on one H200.", "r²SCAN single point, in our DFT code, 7 runs (116 to 148 atoms): 11 to 223 s each on one H200.", "search for the second interface's translation with the learned potential PET-MAD (148 atoms): 72 s on 8 vCPUs (AMD EPYC).", "search for vacancies and extra atoms with the learned potential PET-MAD (148 atoms): 155 s on 16 vCPUs (AMD EPYC).", "r²SCAN+rVV10 relaxation of a bulk crystal, in our DFT code (2 atoms): 10 s on 8 vCPUs (AMD EPYC).", "r²SCAN+rVV10 single point, in our DFT code, 3 runs (148 atoms): 55 to 154 s each on one H200.", "PBEsol relaxation of a bulk crystal, in our DFT code (2 atoms): 8 s on 8 vCPUs (AMD EPYC).", "PBEsol single point, in our DFT code, 3 runs (148 atoms): 29 to 89 s each on one H200.", "RPBE relaxation of a bulk crystal, in our DFT code (2 atoms): 10 s on 8 vCPUs (AMD EPYC).", "RPBE single point, in our DFT code, 3 runs (148 atoms): 33 to 91 s each on one H200."]}